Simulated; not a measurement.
{"formula": "BaPt2P2", "space_group": "P4/nmm", "property": "orbital make-up of the electronic states", "method": {"name": "r²SCAN, with Löwdin's projections of the states", "program": "our DFT code", "known_error": "In our tests on 61 crystals, our DFT code and VASP agreed within 0.05 eV on a centre and 1 point on a share nine times in ten, but another choice of orbitals often changes a share by 10 to 60% of itself, and typically moves a centre by 0.1 eV, or by 0.3 for an early metal's d and 0.7 for a metal's p."}, "notes": ["Our DFT code projects the states on free atoms' orbitals, made orthogonal by Löwdin's method, and our own script averages over energy, so counts and shares are approximate.", "A shell's centre is the mean energy of the middle 80% of its filled states, over all its element's atoms, and its marks are the means around their 10% and 90% points. Its count includes its share of the bonds, so a formally empty shell has one too.", "Energies are from the Fermi level, and states are counted down to −12 eV, or −17 for Ba 5p and P 3p. A shell may have gaps between its marks, so its centre is a mean and needn't be a level. Weight in a distant band can pull a mark far out, and the centre too.", "Densities of states are of both spins, and are converged to about 5%, except beside narrow peaks and in dips. Those at the Fermi level are averaged over about 0.1 eV, so beside a steep edge they take in its tail.", "The rest of the states lies in shells that aren't named, such as most elements' outer s, or in no orbital, as between the atoms. Most metals' empty p shells aren't projected on, so their neighbours' counts and shares take in part of that weight.", "The empty d shell of Ba is projected on for the shares, and not for the counts.", "The d shell of Ba is wide enough to take in part of the neighbours' states, so its weight at the Fermi level can be too high.", "These states are calculated without spin–orbit coupling, which would split Ba 5p and Pt 5d."], "caution": "The crystal's structure or ground state is in some doubt; see the notes after the results.", "structure": {"origin_choice": 2, "cell": {"a": 4.449, "c": 10.446}, "sites": [["Ba", "2c", 0.25, 0.25, 0.2558], ["Pt", "2a", 0.75, 0.25, 0], ["Pt", "2c", 0.25, 0.25, 0.5804], ["P", "2b", 0.75, 0.25, 0.5], ["P", "2c", 0.25, 0.25, 0.8994]], "relaxed_in": "r²SCAN", "starting_structure": "a guess, made by putting other elements into a known structure and scaling its cell"}, "values": {"filled_shells": {"Ba 5p": {"electrons_per_atom": 6.0, "centre_eV": -13.53, "lower_mark_eV": -14.0, "upper_mark_eV": -12.1}, "Pt 5d": {"electrons_per_atom": 8.9, "centre_eV": -4.06, "lower_mark_eV": -6.4, "upper_mark_eV": -1.8}, "P 3p": {"electrons_per_atom": 3.8, "centre_eV": -4.35, "lower_mark_eV": -7.3, "upper_mark_eV": -0.9}}, "states_at_the_fermi_level_per_eV_per_atom": 0.51, "mean_states_per_eV_per_atom_in_ranges_from_the_fermi_level": {"−1.5 to 0 eV": 0.44, "−0.3 to 0 eV": 0.42, "0 to 0.3 eV": 0.55, "0 to 1.5 eV": 0.36}, "shares_at_the_fermi_level_percent": {"P 3p": 35, "Pt 5d": 28, "Ba 5d": 23, "the rest": 13}, "states_at_the_fermi_level_per_eV_per_atom_of_its_element": {"Ba 5d": 0.6, "Pt 5d": 0.36, "P 3p": 0.45}}, "ground_state": {"method": "r²SCAN", "program": "our DFT code", "energy_above_hull_meV_per_atom": 163, "magnetic_order": "none"}, "notes_on_the_results": {"notes": ["Within 1.5 eV of the Fermi level the density of states, per eV and atom and averaged over about 0.1 eV, is highest (0.65) at −1.35 eV. It stays above half of that from −2.68 to +0.58 eV, which reaches beyond those 1.5 eV. Within 1.5 eV of the Fermi level it is lowest (0.23) at +0.90 eV.", "The remaining notes are on the crystal's structure and ground state.", "The crystal's relaxation moved far from the starting structure."]}, "run_times": {"this_property": ["Our DFT code, r²SCAN single point with density of states, 2 runs (10 atoms, 256 k-points, 1,575-point k-mesh for the density of states): 16 to 17 s each on 16 vCPUs (AMD EPYC).", "Of these, the runs added for the analysis of the shells (methods run: r²SCAN) used 4.3 vCPU-minutes.", "Of these, the runs added for the analysis of the Fermi level (methods run: r²SCAN) used 4.5 vCPU-minutes.", "A calculation may also rest on runs that weren't added for it."]}}